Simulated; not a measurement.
{"formula": "LiGdBr4", "space_group": "I4_1/a", "property": "magnetic ground state among collinear orders", "method": {"name": "r²SCAN+rVV10", "program": "dft", "known_error": "On compounds whose moments are Gd's in our tests, it told rightly whether a magnet has a net moment or is an antiferromagnet in 74 of 88, and gave a net moment to 14 of the 68 antiferromagnets. Its competing phases and elements may have used any of our builds. Put on one zero, their energies agreed within 0.13 meV per atom in nine of ten, but about one magnetic run in fifty ended in another state."}, "notes": ["The moments are spins alone, and a site's is that within a sphere whose radius is about 0.4 of its atom's shortest bond.", "The gap of a halide in r²SCAN+rVV10 is typically 25 to 35% too narrow, by our tests."], "caution": "Some of these results are doubtful; see the notes after them.", "structure": {"origin_choice": 2, "cell": {"a": 6.822, "c": 13.945}, "sites": [["Li", "4a", 0, 0.25, 0.125], ["Gd", "4b", 0, 0.25, 0.625], ["Br", "16f", 0.1712, 0.0321, 0.7954]], "relaxed_in": "r²SCAN+rVV10", "starting_structure": "a guess, made by putting other elements into another crystal's structure, and relaxing or resizing it with learned potentials"}, "values": {"magnetic_order": "ferromagnetic", "kind_of_order_is_decided_in_this_method": false, "net_moment_μB_per_formula_unit": 7.0, "magnetisation_T": 0.5, "site_moments_μB": {"Gd": 6.99}, "list_of_orders": [{"order": "parallel spins", "energy_meV_per_magnetic_atom": 0}, {"order": "spins opposed in 1/4 of the Gd–Gd pairs at 4.88 Å and half at 6.82 Å", "energy_meV_per_magnetic_atom": 0.3}, {"order": "spins opposed in half of the Gd–Gd pairs at 4.88 Å and none at 6.82 Å", "energy_meV_per_magnetic_atom": 0.5}, {"order": "spins opposed in half of the Gd–Gd pairs at 4.88 Å and all at 6.82 Å", "energy_meV_per_magnetic_atom": 0.5}, {"order": "spins opposed in all of the Gd–Gd pairs at 4.88 Å and none at 6.82 Å", "energy_meV_per_magnetic_atom": 0.9}]}, "ground_state": {"method": "r²SCAN+rVV10", "program": "dft", "energy_above_hull_meV_per_atom": 33}, "notes_on_the_results": {"notes": ["By their coarse meshes of k-points, the list's energies can be several meV off.", "The lowest orders that were compared lie within 1 meV per magnetic atom of each other, so in this method the crystal would order only below about 10 K, if at all, unless other pairs of spins couple more strongly.", "The magnetic order is undecided, since the lowest states are too close to rank with confidence. One of them has opposed spins and no net moment, and the values are for another.", "This is the lowest state found from six collinear starts. The list's distances and energies, per Gd, are from rougher runs with fewer k-points, on the structure relaxed from parallel spins. With the full k-points, and relaxed only where that promised a gain, the best other state lies 0.3 meV per Gd higher. The list leaves out further states, from +0.7 up."]}}